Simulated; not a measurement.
{"series": "Selective deposition: TiI₄ [titanium tetraiodide] on a layer of each inhibitor on bare Ru(0001)", "what_changes": "the inhibitor", "about": "These values are gathered from the members' own records, and the series may have further members that aren't given here. A pair of members is compared in the methods that have both. The methods disagree on it if two put it in opposite orders, each by more than any stated margin, and it's otherwise too close to tell if one is within that margin. Signs are counted likewise. A percentage is null where the mean size is within the margin. Agreement between methods doesn't show that they're right.", "quantities": [{"quantity": "the whole precursor's adsorption energy on the full layer, in eV", "methods_and_checks": ["Plane-wave PAW DFT on slabs in the DFT code. Learned potentials proposed the structures, r²SCAN+rVV10 converged them, and any other method is a single point on those. Energies have no zero-point terms. Each member has the fastest of its searched reactions, by transition-state theory at 250 °C and 10 Pa, so the sort can change along the series. A product can fall back until its by-product leaves, or until a further step uses it up, which is assumed to take a second. An H atom that splits off an arriving molecule on a metal is assumed not to return. The layer is one packing in a small periodic cell, on an ideal slab, and a missing molecule repeats in every cell. A real layer has a range of gaps, and boundaries and dirt, and can spread aside to make room. A co-reactant can also change it, as by hydrolysing a silane's remaining ligands. So these numbers don't say whether a real film grows. No barrier in a layer has been checked against a measurement. Forty cases on layers were searched again, from another seed and with twice the effort. In r²SCAN+rVV10, 76 bound states moved by 0.06 eV on average (5% of the binding), and three were lower by 0.2 to 0.9 eV. 126 reactions' tops moved by 0.15 eV (13% of their mean distance from the gas's level): 12 were lower by 0.2 to 1.3 eV, and 14 higher by 0.2 to 1.0. So the fastest rate at 250 °C moved over a hundredfold on 17 of 75 faces. Both searches share their potentials and their rules for sites, and can miss the same path. These are calculated steps on ideal slabs, and no forecast of whether or where a film grows, even where the methods agree. A rule that we built on such steps called 22 of 50 published cases of selective deposition rightly (44%), where always saying “no selectivity” gets 25."], "members": [{"member": "aniline", "r²SCAN+rVV10": -3.57, "rev-vdW-DF2": -3.12, "optB88-vdW": -2.9}]}, {"quantity": "the energy of the fastest reaction's top on the full layer, from the reactants, in eV", "methods_and_checks": ["Plane-wave PAW DFT on slabs in the DFT code. Learned potentials proposed the structures, r²SCAN+rVV10 converged them, and any other method is a single point on those. Energies have no zero-point terms. Each member has the fastest of its searched reactions, by transition-state theory at 250 °C and 10 Pa, so the sort can change along the series. A product can fall back until its by-product leaves, or until a further step uses it up, which is assumed to take a second. An H atom that splits off an arriving molecule on a metal is assumed not to return. The layer is one packing in a small periodic cell, on an ideal slab, and a missing molecule repeats in every cell. A real layer has a range of gaps, and boundaries and dirt, and can spread aside to make room. A co-reactant can also change it, as by hydrolysing a silane's remaining ligands. So these numbers don't say whether a real film grows. No barrier in a layer has been checked against a measurement. Forty cases on layers were searched again, from another seed and with twice the effort. In r²SCAN+rVV10, 76 bound states moved by 0.06 eV on average (5% of the binding), and three were lower by 0.2 to 0.9 eV. 126 reactions' tops moved by 0.15 eV (13% of their mean distance from the gas's level): 12 were lower by 0.2 to 1.3 eV, and 14 higher by 0.2 to 1.0. So the fastest rate at 250 °C moved over a hundredfold on 17 of 75 faces. Both searches share their potentials and their rules for sites, and can miss the same path. These are calculated steps on ideal slabs, and no forecast of whether or where a film grows, even where the methods agree. A rule that we built on such steps called 22 of 50 published cases of selective deposition rightly (44%), where always saying “no selectivity” gets 25."], "members": [{"member": "aniline", "note": "TiI₄ → TiI₃* + I*. Its top is a constrained structure, and no saddle. Somewhere on its path inhibitors have moved across the face, with no barrier calculated for that. Somewhere on its path other bonds changed too, or an inhibitor was pushed up.", "r²SCAN+rVV10": -4.67, "rev-vdW-DF2": -4.18, "optB88-vdW": -4.21}]}, {"quantity": "the whole precursor's adsorption energy on the layer with one molecule missing, in eV", "methods_and_checks": ["Plane-wave PAW DFT on slabs in the DFT code. Learned potentials proposed the structures, r²SCAN+rVV10 converged them, and any other method is a single point on those. Energies have no zero-point terms. Each member has the fastest of its searched reactions, by transition-state theory at 250 °C and 10 Pa, so the sort can change along the series. A product can fall back until its by-product leaves, or until a further step uses it up, which is assumed to take a second. An H atom that splits off an arriving molecule on a metal is assumed not to return. The layer is one packing in a small periodic cell, on an ideal slab, and a missing molecule repeats in every cell. A real layer has a range of gaps, and boundaries and dirt, and can spread aside to make room. A co-reactant can also change it, as by hydrolysing a silane's remaining ligands. So these numbers don't say whether a real film grows. No barrier in a layer has been checked against a measurement. Forty cases on layers were searched again, from another seed and with twice the effort. In r²SCAN+rVV10, 76 bound states moved by 0.06 eV on average (5% of the binding), and three were lower by 0.2 to 0.9 eV. 126 reactions' tops moved by 0.15 eV (13% of their mean distance from the gas's level): 12 were lower by 0.2 to 1.3 eV, and 14 higher by 0.2 to 1.0. So the fastest rate at 250 °C moved over a hundredfold on 17 of 75 faces. Both searches share their potentials and their rules for sites, and can miss the same path. These are calculated steps on ideal slabs, and no forecast of whether or where a film grows, even where the methods agree. A rule that we built on such steps called 22 of 50 published cases of selective deposition rightly (44%), where always saying “no selectivity” gets 25."], "members": [{"member": "aniline", "note": "No sound bound state of the whole precursor was found, but a pose reacted as DFT relaxed it."}]}, {"quantity": "the energy of the fastest reaction's top on the layer with one molecule missing, from the reactants, in eV", "methods_and_checks": ["Plane-wave PAW DFT on slabs in the DFT code. Learned potentials proposed the structures, r²SCAN+rVV10 converged them, and any other method is a single point on those. Energies have no zero-point terms. Each member has the fastest of its searched reactions, by transition-state theory at 250 °C and 10 Pa, so the sort can change along the series. A product can fall back until its by-product leaves, or until a further step uses it up, which is assumed to take a second. An H atom that splits off an arriving molecule on a metal is assumed not to return. The layer is one packing in a small periodic cell, on an ideal slab, and a missing molecule repeats in every cell. A real layer has a range of gaps, and boundaries and dirt, and can spread aside to make room. A co-reactant can also change it, as by hydrolysing a silane's remaining ligands. So these numbers don't say whether a real film grows. No barrier in a layer has been checked against a measurement. Forty cases on layers were searched again, from another seed and with twice the effort. In r²SCAN+rVV10, 76 bound states moved by 0.06 eV on average (5% of the binding), and three were lower by 0.2 to 0.9 eV. 126 reactions' tops moved by 0.15 eV (13% of their mean distance from the gas's level): 12 were lower by 0.2 to 1.3 eV, and 14 higher by 0.2 to 1.0. So the fastest rate at 250 °C moved over a hundredfold on 17 of 75 faces. Both searches share their potentials and their rules for sites, and can miss the same path. These are calculated steps on ideal slabs, and no forecast of whether or where a film grows, even where the methods agree. A rule that we built on such steps called 22 of 50 published cases of selective deposition rightly (44%), where always saying “no selectivity” gets 25."], "members": [{"member": "aniline", "note": "TiI₄ → TiI₃* + I*. Somewhere on its path other bonds changed too, or an inhibitor was pushed up.", "r²SCAN+rVV10": -5.86, "rev-vdW-DF2": -5.14, "optB88-vdW": -4.95}]}]}